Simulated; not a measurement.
{"property": "local vibrational modes of a defect", "host": "α-quartz SiO₂", "formula": "SiO2", "defect": "C on a site of Si paired with Sn on a site of Si", "symbol": "C_Si–Sn_Si", "charge": "+1", "space_group_of_the_host": "P3_221", "series": ["Local modes of C on a site of Si paired with another defect, in α-quartz SiO₂", "Local modes of C_Si–Sn_Si in α-quartz SiO₂, by charge", "Local modes of C_Si–Sn_Si(+1) across hosts"], "method": "Every value is calculated by DFT, and not measured, in the plane-wave PAW program VASP 6.6.1, and is in the meta-GGA r²SCAN unless it's under another method's name. The cell has 72 sites, on the lattice of r²SCAN in our DFT code, with one mean-value k-point, a cutoff of 500 eV and the PAW files C_GW_new, O_GW_new, Si and Sn_d. Its charge has a uniform background, and its forces no correction for that. Each run began with a rough one in PBEsol, from neutral atoms, whose mismatch in charge can set off a BRMIX warning there. The form and spin that it starts from were the lowest at this charge in HSE06, in a search of many sites, shapes and spins in our DFT code, on an earlier build, in which this charge is stable for some Fermi levels. That leaves out states whose carrier spreads into the host's bands. Such a search misses a lower form in about 4% of cases. r²SCAN relaxed that start, and moved the light atom (C#1) by ±0.02 Å along three axes. The other force constants began as the perfect supercell's in r²SCAN, with guessed springs for new bonds. Those that a local mode needs were then calculated, by further moves along it, until at least 95% of it lay along calculated moves. That analysis is by our own code. To compare methods, the screened hybrid HSE06 and the GGAs PBEsol and RPBE were each set to relax the defect in that cell, and to move it there along the highest of those modes, up to three (only the highest of a degenerate set), allowing for a small change in their shape. All keep that one lattice. Each method's own would change its values. There is no dispersion term, spin–orbit coupling, temperature or zero-point expansion of the lattice.", "lab_check": "For modes of heavier atoms, r²SCAN passed a check against 45 measured lines in semiconductors, with none in an oxide. It found no mode for one. Its harmonic values of the rest were 2.0% off on average and 9% at worst, and its changes between defects in one host were 8% off, with the right sign in 269 of the 270 that were over 3%. HSE06 was about 2% off, and PBEsol and RPBE 3 to 4% too low. Over both H and heavier atoms, 45 isotope shifts were 4.6% off. Most of the measured lines were read in abstracts, reviews and tables, and no mode in a gap of the host's bands was among them.", "known_error": "In 95 defects in oxides, nitrides and other crystals with wide gaps, a cell of about twice this size changed local modes by 0.5% on average and 2.6% at most, but for one that relaxed otherwise. A 2×2×2 k-mesh changed those of about 120 defects by 0.2% on average and 3% at most. Harder PAW files at 950 eV changed 115 defects' modes by 0.5% on average and 7% at most. Moving every atom changed three defects' by at most 0.2%. A mode near a band's edge can count as local in one cell and not in another, and one can be missed if it's weakly localised, above all in a gap, or if it lies mostly on a displaced neighbour. Under 1,000 cm⁻¹ HSE06's values, which come from its forces, are now and then rough. ", "definitions": "A local mode here lies outside the perfect crystal's phonon bands (over 1% above their top, or in a gap and 2.5% clear of them), and has at least 30% of its kinetic energy on the light atoms and their neighbours. The defect's other atoms may have modes of their own, which are given apart, and only where they were calculated and lie over 2% above the bands. The point group is that of the atoms within about 3 Å of the defect, to 0.05 Å. Modes that it makes degenerate are given as one, at their mean, since the cell's shape and its k-points can split them, and can lower the point group too. Wavenumbers are harmonic unless they're called anharmonic, and are for each element's commonest isotope. Whether a mode shows in infrared absorption or Raman scattering isn't calculated. A light atom's force constants and own wavenumbers are with every other atom held, along its three principal axes, and aren't lines of a spectrum. Its quartiles are those of the wavenumbers among which its kinetic energy along that axis is shared once all atoms move. Inside the host's bands these are rough, since they rest mostly on the perfect crystal's force constants, and are no sharp lines. A small v is a vacancy.", "structure_in_r²SCAN": {"shape": "One C lies 0.80 Å from a 4-fold site of Si, with 3 O at 1.27 to 1.30 Å. One Sn lies on a 4-fold site of Si, with 4 O at 1.89 to 2.01 Å. Those two atoms are 3.15 Å apart.", "point_group": "C1", "atoms_Å": {"C#1": "0.000 0.000 0.000", "O#2": "-0.443 0.932 -0.735", "O#3": "1.268 -0.075 0.151", "O#4": "-0.775 -0.818 0.639", "Sn#5": "-1.451 1.444 -2.395", "O#6": "0.157 -1.480 -2.084"}, "largest_force_left_eV/Å": 0.01}, "electrons_in_r²SCAN": {"net_spin_μB": 1, "moments_in_the_atoms'_spheres_μB": {"O#6": 0.75}, "least_gap_within_one_spin_at_the_k_point_eV": 1.57, "energies_of_other_net_spins_above_it_unrelaxed_eV": {"3 μB": 4.85}}, "top_of_the_host's_phonon_bands_in_r²SCAN": "1226 cm⁻¹, from the force constants of a perfect cell of 144 sites. Those lack the long-range field of the longest longitudinal optical waves, which may lie higher, or in a gap. Without that field a gap among the optical bands can also close, and a mode in it then isn't listed.", "local_modes": [{"r²SCAN_wavenumber_cm⁻¹": 1534, "degeneracy": 1, "lies": "25% above the host's phonon bands", "shares_of_its_kinetic_energy": {"C#1": 0.69, "O#2": 0.17, "O#3": 0.1}, "moves_for_a_longest_of_1": {"C#1": "0.71 -0.51 0.49", "O#2": "-0.17 0.29 -0.26", "O#3": "-0.32 0.05 -0.08", "O#4": "-0.03 0.04 -0.04"}, "changes_of_bonds_with_those_moves": {"C#1–O#2": 1.33, "C#1–O#3": -1.12, "C#1–O#4": -0.16}, "direction_of_C#1's_move": "61° from the c axis", "isotopes_in_r²SCAN": [{"change": "¹³C in place of ¹²C at C#1", "wavenumber_cm⁻¹": 1493, "shift_cm⁻¹": -41.3}], "by_method_cm⁻¹": {"r²SCAN": 1534, "HSE06": 1578, "PBEsol": 1516, "RPBE": 1482}, "methods'_range_as_%_of_their_mean": 6.3}, {"r²SCAN_wavenumber_cm⁻¹": 1480, "degeneracy": 1, "lies": "21% above the host's phonon bands", "shares_of_its_kinetic_energy": {"C#1": 0.65, "O#3": 0.12, "O#4": 0.12, "O#2": 0.07}, "moves_for_a_longest_of_1": {"C#1": "0.70 0.56 -0.44", "O#2": "0.07 -0.21 0.19", "O#3": "-0.37 0.02 -0.05", "O#4": "-0.24 -0.21 0.18"}, "changes_of_bonds_with_those_moves": {"C#1–O#2": -0.71, "C#1–O#3": -0.98, "C#1–O#4": 1.35}, "direction_of_C#1's_move": "64° from the c axis", "isotopes_in_r²SCAN": [{"change": "¹³C in place of ¹²C at C#1", "wavenumber_cm⁻¹": 1442, "shift_cm⁻¹": -37.1}], "by_method_cm⁻¹": {"r²SCAN": 1480, "HSE06": 1529, "PBEsol": 1459, "RPBE": 1422}, "methods'_range_as_%_of_their_mean": 7.3}], "light_atoms_in_r²SCAN": [{"atom": "C#1", "neighbours_Å": {"O#2": 1.267, "O#3": 1.279, "O#4": 1.295}, "principal_axes": [{"axis": "-0.73 0.49 -0.48", "force_constant_eV/Å²": 77.3, "own_wavenumber_cm⁻¹": 1324, "quartiles_cm⁻¹": [770, 1530, 1530]}, {"axis": "0.68 0.57 -0.46", "force_constant_eV/Å²": 69.6, "own_wavenumber_cm⁻¹": 1256, "quartiles_cm⁻¹": [820, 1480, 1480]}, {"axis": "-0.05 0.66 0.75", "force_constant_eV/Å²": 19.7, "own_wavenumber_cm⁻¹": 668, "quartiles_cm⁻¹": [670, 740, 740]}]}], "bonds_by_method_Å": {"mean from C#1 to O#2, O#3 and O#4": {"r²SCAN": 1.28, "HSE06": 1.274, "PBEsol": 1.286, "RPBE": 1.293}}, "host_crystal": {"primitive_cell_Å": ["4.9192 0.0000 0.0000", "-2.4596 4.2602 0.0000", "0.0000 0.0000 5.4160"], "supercell_matrices": {"72 sites": [[-1, -2, -1], [1, 2, -1], [2, 0, -1]]}}, "run_times": ["r²SCAN relaxation, force constants and local modes, in VASP, in the small cell (72 atoms): 5,329 s on 16 vCPUs (Intel Xeon).", "HSE06 relaxation and displacements, in VASP, in the small cell, begun again by direct minimisation as density mixing had failed (72 atoms): 14,693 s on 32 vCPUs (Intel Xeon).", "PBEsol relaxation and displacements, in VASP, in the small cell (72 atoms): 1,303 s on 16 vCPUs (AMD EPYC).", "RPBE relaxation and displacements, in VASP, in the small cell (72 atoms): 1,317 s on 16 vCPUs (Intel Xeon).", "r²SCAN single point at another spin, in VASP, in the small cell (72 atoms): 224 s on 16 vCPUs (AMD EPYC)."]}